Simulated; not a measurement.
{"formula": "Rb3H3As2O8", "space_group": "P1", "property": "orbital make-up of the electronic states", "method": {"name": "r²SCAN, with Löwdin's projections of the states", "program": "our DFT code", "known_error": "In our tests on 61 crystals, our DFT code and VASP agreed within 0.05 eV on a centre and 1 point on a share nine times in ten, but another choice of orbitals often changes a share by 10 to 60% of itself, and typically moves a centre by 0.1 eV, or by 0.3 for an early metal's d and 0.7 for a metal's p."}, "notes": ["Our DFT code projects the states on free atoms' orbitals, made orthogonal by Löwdin's method, and our own script averages over energy, so counts and shares are approximate.", "A shell's centre is the mean energy of the middle 80% of its filled states, over all its element's atoms, and its marks are the means around their 10% and 90% points. Its count includes its share of the bonds, so a formally empty shell has one too.", "What a shell has below the lowest energy that is counted, as in the 2s bands of N, O and F, is left out, so its count can be short.", "Energies are from the valence-band top, and states are counted down to −12 eV, or −17 for Rb 4p and As 4s. A shell may have gaps between its marks, so its centre is a mean and needn't be a level. Weight in a distant band can pull a mark far out, and the centre too.", "The shares of the highest filled and the lowest empty state are means over any states that are degenerate with them. Those within 0.3 eV can differ, since a flatter band nearby can outweigh that state.", "These states are calculated without spin–orbit coupling, which would split Rb 4p.", "The remaining notes are on the crystal's structure and ground state.", "The gap in r²SCAN is typically 20 to 30% too narrow, by our tests."], "caution": "Some of these results are doubtful; see the notes after them.", "values": {"filled_shells": {"Rb 4p": {"electrons_per_atom": 6.0, "centre_eV": -8.38, "lower_mark_eV": -8.7, "upper_mark_eV": -8.0}, "H 1s": {"electrons_per_atom": 0.4, "centre_eV": -6.5, "lower_mark_eV": -8.9, "upper_mark_eV": -3.7}, "As 4s": {"electrons_per_atom": 0.5, "centre_eV": -8.06, "lower_mark_eV": -9.1, "upper_mark_eV": -5.5}, "As 4p": {"electrons_per_atom": 1.2, "centre_eV": -4.17, "lower_mark_eV": -6.8, "upper_mark_eV": -2.3}, "O 2p": {"electrons_per_atom": 5.0, "centre_eV": -2.04, "lower_mark_eV": -6.2, "upper_mark_eV": -0.3}}, "shares_within_0.3_eV_of_the_valence_band_top_percent": {"O 2p": 98, "the rest": 2}, "shares_within_0.3_eV_of_the_conduction_band_bottom_percent": {"O 2p": 16, "As 4s": 12, "H 1s": 3, "the rest": 69}, "shares_of_the_highest_filled_state_percent": {"O 2p": 98, "the rest": 1}, "shares_of_the_lowest_empty_state_percent": {"O 2p": 14, "As 4s": 10, "H 1s": 2, "the rest": 73}}, "structure": {"cell": {"a": 6.185, "b": 6.317, "c": 7.747, "alpha": 72.34, "beta": 90.75, "gamma": 60.29}, "sites": [["Rb", "1a", 0, 0, 0], ["Rb", "1a", 0.2175, 0.542, 0.6271], ["Rb", "1a", 0.4431, 0.0767, 0.2543], ["H", "1a", 0.4926, 0.5406, 0.0724], ["H", "1a", 0.7411, 0.5027, 0.6222], ["H", "1a", 0.9418, 0.5463, 0.1636], ["As", "1a", 0.6415, 0.7398, 0.8538], ["As", "1a", 0.7967, 0.3481, 0.3839], ["O", "1a", 0.4809, 0.0169, 0.8928], ["O", "1a", 0.4884, 0.5299, 0.2843], ["O", "1a", 0.5006, 0.5528, 0.9403], ["O", "1a", 0.6279, 0.7599, 0.6324], ["O", "1a", 0.8258, 0.3152, 0.6139], ["O", "1a", 0.9382, 0.5303, 0.301], ["O", "1a", 0.947, 0.5553, 0.9688], ["O", "1a", 0.9558, 0.064, 0.357]], "relaxed_in": "r²SCAN", "starting_structure": "a guess, made by putting other elements into another crystal's structure, and relaxing or resizing it with learned potentials"}, "ground_state": {"method": "r²SCAN", "program": "our DFT code", "energy_above_hull_meV_per_atom": 0, "magnetic_order": "none"}, "notes_on_the_results": {"notes": ["The highest energy at which Rb 4p holds most of the states is −8.01 eV, and the next band begins 0.10 eV above that.", "The rest of the states lies in shells that aren't named, such as most elements' outer s, or in no orbital, as between the atoms. At the conduction-band bottom it is so large that the named shells are a poor description. Most metals' empty p shells aren't projected on, so their neighbours' counts and shares take in part of that weight."]}, "run_times": {"this_property": ["Our DFT code, r²SCAN single point with density of states (16 atoms, 100 k-points, 968-point k-mesh for the density of states): 67 s on 16 vCPUs (AMD EPYC)."]}}